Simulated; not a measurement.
{"material": "P-4m2 InGaP₂(100) [zincblende (110)] on Cmcm Al₂TiO₅(010)", "family": "junctions of semiconductors and insulators", "design": {"substrate": "Al2TiO5", "film": "InGaP2", "fit": 1}, "method": "One abrupt interface between two stoichiometric slabs in vacuum, at 0 K, with the film strained to the substrate. Indices are on the axes of each space group's standard setting. Each crystal was relaxed beforehand in r²SCAN+rVV10 in VASP. The learned potential PET-MAD ranked its faces and endings, and with D3 chose the arrangement, and but for magnetic metals and some other magnets set the film's thinning and inner displacements and each slab's far face, which DFT holds as they are. r²SCAN+rVV10 in our DFT code (PAW, 480 eV, dipole correction) relaxed up to 6 Å on each side of the interface, and the same atoms of each slab alone, for up to three pairs of endings. The values are those of the pair with the highest work of separation less the cost of its two cuts, which is the potential's less what the bare slabs gain in DFT. Band edges are those of the unstrained bulk crystals in HSE06, plus any spin–orbit shift from r²SCAN in VASP, lined up by the atoms' potentials in each slab's middle, and followed to the interface along any field there.", "check_against_measurements": {"summary": "The valence offsets were compared with published measurements on 103 pairs, whatever face was measured, and the conduction offsets on 40, many of them derived from measured gaps. They were 0.91 and 0.93 eV off (root mean square). Half of the valence offsets were within 0.38 eV, but 19 missed by over 1 eV, and the worst by 3.9 eV. Sorted afterwards, those with a face that is said to be made neutral by a partly filled plane, or with a warning of a field, did no better than predicting no change, and those with a gap of over 6 eV were about 1.2 eV off. The work and the dipole are unchecked. About a fifth of the library was added after this comparison: most of its magnets, ordered alloys and semimetals, every crystal of over 24 atoms, and those with Pr, Nd or a noble gas.", "properties": {"valence offset": {"bar": "missed, with a mean error in a change of 0.92 eV, against a bar of 0.35 and 1.76 for predicting no change", "least_change_taken_as_resolved": "0.95 eV"}, "conduction offset": {"bar": "missed, with a mean error in a change of 0.70 eV, against a bar of 0.35 and 1.42 for predicting no change", "least_change_taken_as_resolved": "0.95 eV"}}}, "known_limit": "Our DFT code often warns that a k-mesh, which is shifted off Γ, lacks the crystal's symmetry. For 107 bulk crystals with that warning, the HSE06 gaps were within 0.1 eV of VASP's. Its effect on the slabs is untested.", "warnings": ["Under this face, InGaP₂'s ordered cell has planes with unlike shares of In and Ga, where a random alloy's are alike. So its bare levels and the values belong to this ordering and ending, and needn't be the alloy's.", "InGaP₂ is a small ordered cell, which stands for a crystal whose mixed atoms are usually disordered. Its gap and band edges may differ from a random one's by a few tenths of an eV.", "Nothing tests how far the two crystals would react in time, or whether this interface could be grown. Other faces, endings or oxygen contents can give very different values."], "substrate": {"formula": "Al2TiO5", "space_group": "Cmcm", "lattice_lengths_A": [3.59, 9.327, 9.641], "face": "(010)", "cells_in_the_ending": 1, "outer_planes_before_relaxing": "O₂, Al₂ at 0.9 Å, TiO₂ at 1.3 Å, O₂ at 1.9 Å", "on_the_relaxed_bare_face": "each element's outermost atom lies at a depth of 0.0 Å for O, 1.0 Å for Ti and 1.1 Å for Al", "hse06_gap_eV": 4.72, "r2scan_rvv10_gap_without_spin_orbit_coupling_eV": 3.43, "spin_orbit_coupling_included": false, "bare_ionisation_energy_eV": 9.01, "bare_electron_affinity_eV": 4.29}, "film": {"formula": "InGaP2", "space_group": "P-4m2", "lattice_lengths_A": [3.985, 3.985, 5.709], "face": "(100)", "cells_in_the_ending": 1, "outer_planes_before_relaxing": "GaP, InP at 2.0 Å", "on_the_relaxed_bare_face": "each element's outermost atom lies at a depth of 0.0 Å for P, 0.7 Å for Ga and 2.1 Å for In", "note": "The lattice lengths are the unstrained crystal's, and the bare levels the strained film's.", "hse06_gap_eV": 1.78, "r2scan_rvv10_gap_without_spin_orbit_coupling_eV": 1.39, "spin_orbit_coupling_included": true, "bare_ionisation_energy_eV": 5.77, "bare_electron_affinity_eV": 3.99}, "fit": "3 cells of InGaP₂(100) on 2 of Al₂TiO₅(010), with [011] along [100], in 69.2 Å² and 200 atoms; the film is strained by +3.2% and −1.7% in the plane and −0.4% along its normal", "values": {"valence_offset_eV": 3.36, "conduction_offset_eV": 0.42, "work_of_separation_J_per_m2": 0.42, "shortest_distance_across_A": 1.7, "interface_dipole_eV": 0.12, "alignment": "staggered (type II), with the lower conduction edge in Al₂TiO₅ and the higher valence edge in InGaP₂"}, "standard_errors": {}, "definitions": {"valence_offset_eV": "The film's valence edge less the substrate's.", "conduction_offset_eV": "The film's conduction edge less the substrate's.", "work_of_separation_J_per_m2": "The energy to part the interface into two relaxed slabs, with the film still strained.", "shortest_distance_across_A": "The shortest distance between an atom of the substrate and one of the film.", "interface_dipole_eV": "How far joining raises the film's levels against the substrate's, from where a common vacuum level puts them."}, "search": ["the learned potential PET-MAD, with D3's dispersion, relaxed 32 placings of 2 pairs of endings, and has a work of separation of 0.66 J/m² for this one", "Al₂TiO₅ ends, before relaxing and in one cell of its face, in O₂, Al₂ at 0.9 Å, TiO₂ at 1.3 Å, O₂ at 1.9 Å", "InGaP₂ ends, before relaxing and in one cell of its face, in GaP, InP at 2.0 Å", "InGaP₂'s indices are on its ordered cell's axes, and its (100) is the (110) face of its parent zincblende"], "other_endings": ["in the same DFT with InGaP₂ ending in InP, GaP at 2.0 Å, which ranks 0.04 J/m² behind: valence offset +3.85 eV, conduction offset +0.91 eV, dipole +0.28 eV and work of separation 0.37 J/m², with a bare ionisation energy of 5.44 eV for InGaP₂ and In–O nearest across (its joined cell's furthest atom, of In, moved 0.53 Å)"], "bonding": "shortest distance across 1.70 Å (P–O, the film's atom first); contacts within 1.17 times their covalent radii and 0.7 Å of both atoms' shortest: P–O 1.4 per nm² at 1.70 Å, Ga–O 2.9 per nm² at 1.92–1.97 Å, P–Al 1.4 per nm² at 2.51 Å, Ga–Al 1.4 per nm² at 2.69 Å", "structure": {"cell_A": [[7.18, 0.0, 0.0], [0.0, 9.641, 0.0], [0.0, 0.0, 56.0]], "symbols": "O O Al Al Ti O O O O O O Ti Al Al O O O O Al Al Ti O O O O O O Ti Al Al O O O O Al Al Ti O O O O O O Ti Al Al O O O O Al Al Ti O O O O O O Ti Al Al O O O O Al Al Ti O O O O O O Ti Al Al O O O O Al Al Ti O O O O O O Ti Al Al O O O O Al Al Ti O O O O O O Ti Al Al O O O O Al Al Ti O O O O O O Ti Al Al O O In P Ga P In P Ga P In P Ga P In P Ga P In P Ga P In P Ga P In P Ga P In P Ga P In P Ga P In P Ga P In P Ga P In P Ga P In P Ga P In P Ga P In P Ga P In P Ga P In P Ga P In P Ga P", "substrate_atoms": 128, "positions_from_the_learned_potential_A": [[3.59, 3.85, 7.23], [3.59, 0.97, 7.23], [3.59, 9.21, 8.31], [3.59, 5.26, 8.31], [7.18, 2.41, 8.25], [1.79, 5.52, 8.5], [1.79, 8.95, 8.5], [7.18, 7.23, 8.96], [1.79, 2.41, 9.19], [3.59, 4.2, 9.81], [3.59, 0.62, 9.82], [1.79, 7.23, 9.77], [1.79, 0.65, 10.19], [1.79, 4.17, 10.19], [1.79, 5.93, 11.05], [1.79, 8.53, 11.05], [1.79, 3.68, 11.92], [1.79, 1.14, 11.92], [1.8, 9.1, 12.8], [1.8, 5.36, 12.8], [1.8, 2.41, 13.21], [0.0, 5.46, 13.23], [0.0, 9.0, 13.23], [1.8, 7.23, 13.67], [0.0, 2.41, 13.96], [1.8, 4.18, 14.4], [1.8, 0.64, 14.4], [0.0, 7.23, 14.42], [0.0, 0.54, 14.84], [0.0, 4.28, 14.84], [0.0, 5.95, 15.73], [0.0, 8.51, 15.73], [3.59, 3.69, 16.56], [3.59, 1.13, 16.56], [3.59, 9.1, 17.46], [3.59, 5.36, 17.46], [0.0, 2.41, 17.87], [1.8, 5.46, 17.9], [1.8, 9.0, 17.9], [0.0, 7.23, 18.34], [1.8, 2.41, 18.62], [3.59, 4.18, 19.07], [3.59, 0.64, 19.07], [1.8, 7.23, 19.09], [1.8, 0.54, 19.5], [1.8, 4.28, 19.5], [1.8, 5.95, 20.41], [1.78, 8.51, 20.41], [1.81, 3.7, 21.27], [1.82, 1.08, 21.32], [1.76, 9.01, 22.11], [1.77, 5.41, 22.1], [1.79, 2.41, 22.53], [7.17, 5.46, 22.53], [0.02, 9.08, 22.65], [1.78, 7.22, 23.09], [3.59, 2.44, 23.37], [1.8, 4.22, 23.77], [1.82, 0.75, 23.99], [7.15, 7.24, 23.93], [7.18, 0.6, 24.21], [7.17, 4.37, 24.08], [6.94, 5.91, 25.02], [7.15, 8.65, 25.18], [7.18, 3.85, 7.23], [7.18, 0.97, 7.23], [7.18, 9.21, 8.31], [7.18, 5.26, 8.31], [3.59, 2.41, 8.25], [5.38, 5.52, 8.5], [5.38, 8.95, 8.5], [3.59, 7.23, 8.96], [5.38, 2.41, 9.19], [7.18, 4.2, 9.81], [7.18, 0.62, 9.82], [5.38, 7.23, 9.77], [5.38, 0.65, 10.19], [5.38, 4.17, 10.19], [5.38, 5.93, 11.05], [5.38, 8.53, 11.05], [5.38, 3.68, 11.92], [5.38, 1.14, 11.92], [5.39, 9.1, 12.8], [5.39, 5.36, 12.8], [5.39, 2.41, 13.21], [3.59, 5.46, 13.23], [3.59, 9.0, 13.23], [5.39, 7.23, 13.67], [3.59, 2.41, 13.96], [5.39, 4.18, 14.4], [5.39, 0.64, 14.4], [3.59, 7.23, 14.42], [3.59, 0.54, 14.84], [3.59, 4.28, 14.84], [3.59, 5.95, 15.73], [3.59, 8.51, 15.73], [7.18, 3.69, 16.56], [7.18, 1.13, 16.56], [7.18, 9.1, 17.46], [7.18, 5.36, 17.46], [3.59, 2.41, 17.87], [5.39, 5.46, 17.9], [5.39, 9.0, 17.9], [3.59, 7.23, 18.34], [5.39, 2.41, 18.62], [7.18, 4.18, 19.07], [7.18, 0.64, 19.07], [5.39, 7.23, 19.09], [5.39, 0.54, 19.5], [5.39, 4.28, 19.5], [5.39, 5.95, 20.39], [5.39, 8.51, 20.42], [5.37, 3.71, 21.28], [5.36, 1.11, 21.29], [5.42, 9.06, 22.13], [5.42, 5.43, 22.07], [5.4, 2.42, 22.54], [3.61, 5.5, 22.53], [3.56, 8.98, 22.64], [5.4, 7.27, 23.0], [0.01, 2.43, 23.32], [5.39, 4.11, 23.81], [5.35, 0.68, 23.84], [3.61, 7.18, 23.76], [3.58, 0.52, 24.05], [3.61, 4.32, 23.99], [3.81, 5.83, 25.02], [3.67, 8.61, 25.2], [4.94, 2.72, 48.21], [2.65, 1.92, 48.77], [1.71, 2.55, 46.67], [6.61, 1.7, 46.65], [5.26, 2.51, 44.63], [2.79, 1.81, 44.65], [1.71, 2.53, 42.66], [6.62, 1.68, 42.67], [5.28, 2.51, 40.68], [2.82, 1.81, 40.68], [1.71, 2.53, 38.69], [6.62, 1.68, 38.7], [5.28, 2.51, 36.71], [2.82, 1.81, 36.71], [1.71, 2.53, 34.72], [6.62, 1.68, 34.73], [5.28, 2.51, 32.74], [2.82, 1.81, 32.74], [1.7, 2.59, 30.85], [6.62, 1.72, 30.7], [5.35, 2.54, 28.64], [2.94, 1.77, 28.98], [1.53, 2.65, 27.44], [6.75, 1.75, 26.59], [0.15, 5.94, 48.21], [5.05, 5.14, 48.77], [4.1, 5.76, 46.67], [1.82, 4.91, 46.65], [0.48, 5.72, 44.63], [5.19, 5.03, 44.65], [4.1, 5.75, 42.66], [1.83, 4.89, 42.67], [0.49, 5.72, 40.68], [5.21, 5.03, 40.68], [4.1, 5.75, 38.69], [1.83, 4.89, 38.7], [0.49, 5.72, 36.71], [5.21, 5.03, 36.71], [4.1, 5.75, 34.72], [1.83, 4.89, 34.73], [0.49, 5.72, 32.74], [5.21, 5.03, 32.74], [4.1, 5.73, 30.76], [1.82, 4.93, 30.76], [0.47, 5.69, 28.76], [5.19, 5.05, 28.72], [3.79, 5.88, 27.01], [1.72, 4.8, 26.79], [2.54, 9.15, 48.21], [0.26, 8.35, 48.77], [6.49, 8.98, 46.67], [4.22, 8.13, 46.65], [2.87, 8.93, 44.63], [0.4, 8.24, 44.65], [6.5, 8.96, 42.66], [4.23, 8.11, 42.67], [2.89, 8.94, 40.68], [0.43, 8.24, 40.68], [6.5, 8.96, 38.69], [4.23, 8.11, 38.7], [2.89, 8.94, 36.71], [0.43, 8.24, 36.71], [6.5, 8.96, 34.72], [4.23, 8.11, 34.73], [2.89, 8.94, 32.74], [0.43, 8.24, 32.74], [6.49, 8.99, 30.78], [4.23, 8.1, 30.72], [2.81, 8.96, 28.81], [0.41, 8.2, 28.81], [6.49, 9.06, 26.95], [4.18, 8.27, 26.77]], "relaxed_positions_A": [[3.59, 3.85, 7.23], [3.59, 0.97, 7.23], [3.59, 9.21, 8.31], [3.59, 5.26, 8.31], [7.18, 2.41, 8.25], [1.79, 5.52, 8.5], [1.79, 8.95, 8.5], [7.18, 7.23, 8.96], [1.79, 2.41, 9.19], [3.59, 4.2, 9.81], [3.59, 0.62, 9.82], [1.79, 7.23, 9.77], [1.79, 0.65, 10.19], [1.79, 4.17, 10.19], [1.79, 5.93, 11.05], [1.79, 8.53, 11.05], [1.79, 3.68, 11.92], [1.79, 1.14, 11.92], [1.8, 9.1, 12.8], [1.8, 5.36, 12.8], [1.8, 2.41, 13.21], [0.0, 5.46, 13.23], [0.0, 9.0, 13.23], [1.8, 7.23, 13.67], [0.0, 2.41, 13.96], [1.8, 4.18, 14.4], [1.8, 0.64, 14.4], [0.0, 7.23, 14.42], [0.0, 0.54, 14.84], [0.0, 4.28, 14.84], [0.0, 5.95, 15.73], [0.0, 8.51, 15.73], [3.59, 3.69, 16.56], [3.59, 1.13, 16.56], [3.59, 9.1, 17.46], [3.59, 5.36, 17.46], [0.0, 2.41, 17.87], [1.8, 5.46, 17.9], [1.8, 9.0, 17.9], [0.0, 7.23, 18.34], [1.8, 2.41, 18.62], [3.59, 4.18, 19.07], [3.59, 0.64, 19.07], [1.8, 7.23, 19.09], [1.8, 0.54, 19.5], [1.8, 4.28, 19.5], [1.78, 5.95, 20.39], [1.74, 8.51, 20.41], [1.78, 3.69, 21.22], [1.83, 1.12, 21.24], [1.76, 9.1, 22.16], [1.74, 5.38, 22.09], [1.77, 2.41, 22.52], [7.13, 5.43, 22.5], [-0.05, 9.12, 22.61], [1.73, 7.19, 23.07], [3.53, 2.55, 23.33], [1.75, 4.23, 23.68], [1.83, 0.63, 23.77], [7.13, 7.19, 23.89], [7.12, 0.58, 24.2], [7.15, 4.36, 24.07], [6.99, 5.87, 25.03], [7.15, 8.58, 25.1], [7.18, 3.85, 7.23], [7.18, 0.97, 7.23], [7.18, 9.21, 8.31], [7.18, 5.26, 8.31], [3.59, 2.41, 8.25], [5.38, 5.52, 8.5], [5.38, 8.95, 8.5], [3.59, 7.23, 8.96], [5.38, 2.41, 9.19], [7.18, 4.2, 9.81], [7.18, 0.62, 9.82], [5.38, 7.23, 9.77], [5.38, 0.65, 10.19], [5.38, 4.17, 10.19], [5.38, 5.93, 11.05], [5.38, 8.53, 11.05], [5.38, 3.68, 11.92], [5.38, 1.14, 11.92], [5.39, 9.1, 12.8], [5.39, 5.36, 12.8], [5.39, 2.41, 13.21], [3.59, 5.46, 13.23], [3.59, 9.0, 13.23], [5.39, 7.23, 13.67], [3.59, 2.41, 13.96], [5.39, 4.18, 14.4], [5.39, 0.64, 14.4], [3.59, 7.23, 14.42], [3.59, 0.54, 14.84], [3.59, 4.28, 14.84], [3.59, 5.95, 15.73], [3.59, 8.51, 15.73], [7.18, 3.69, 16.56], [7.18, 1.13, 16.56], [7.18, 9.1, 17.46], [7.18, 5.36, 17.46], [3.59, 2.41, 17.87], [5.39, 5.46, 17.9], [5.39, 9.0, 17.9], [3.59, 7.23, 18.34], [5.39, 2.41, 18.62], [7.18, 4.18, 19.07], [7.18, 0.64, 19.07], [5.39, 7.23, 19.09], [5.39, 0.54, 19.5], [5.39, 4.28, 19.5], [5.37, 5.95, 20.38], [5.4, 8.51, 20.39], [5.35, 3.7, 21.25], [5.31, 1.12, 21.25], [5.34, 9.08, 22.14], [5.37, 5.39, 22.08], [5.32, 2.4, 22.56], [3.57, 5.5, 22.5], [3.56, 8.83, 22.51], [5.4, 7.23, 22.98], [-0.02, 2.42, 23.28], [5.36, 4.11, 23.78], [5.23, 0.71, 23.83], [3.58, 7.25, 23.67], [3.49, 0.77, 24.59], [3.55, 4.36, 24.03], [3.86, 5.91, 24.94], [3.71, 8.55, 25.21], [5.16, 2.56, 48.07], [2.87, 1.76, 48.63], [1.93, 2.39, 46.54], [6.83, 1.54, 46.52], [5.48, 2.34, 44.49], [3.01, 1.65, 44.52], [1.93, 2.37, 42.53], [6.84, 1.52, 42.53], [5.5, 2.35, 40.55], [3.04, 1.65, 40.54], [1.93, 2.37, 38.56], [6.84, 1.52, 38.56], [5.5, 2.35, 36.58], [3.04, 1.65, 36.57], [1.93, 2.37, 34.59], [6.84, 1.52, 34.59], [5.5, 2.35, 32.61], [3.04, 1.65, 32.6], [1.94, 2.43, 30.67], [6.86, 1.55, 30.56], [5.61, 2.37, 28.48], [3.18, 1.66, 28.84], [2.4, 2.07, 26.68], [7.11, 1.61, 26.49], [0.37, 5.78, 48.07], [5.27, 4.97, 48.63], [4.32, 5.6, 46.54], [2.05, 4.75, 46.52], [0.7, 5.56, 44.49], [5.41, 4.86, 44.52], [4.32, 5.58, 42.53], [2.05, 4.73, 42.53], [0.72, 5.56, 40.55], [5.43, 4.86, 40.54], [4.32, 5.58, 38.56], [2.05, 4.73, 38.56], [0.72, 5.56, 36.58], [5.43, 4.86, 36.57], [4.32, 5.58, 34.59], [2.05, 4.73, 34.59], [0.72, 5.56, 32.61], [5.43, 4.86, 32.6], [4.32, 5.55, 30.61], [2.03, 4.78, 30.62], [0.71, 5.43, 28.54], [5.4, 4.89, 28.58], [3.93, 5.77, 26.9], [2.02, 4.45, 26.66], [2.76, 8.99, 48.07], [0.48, 8.19, 48.63], [6.71, 8.81, 46.54], [4.44, 7.96, 46.52], [3.09, 8.77, 44.49], [0.62, 8.08, 44.52], [6.72, 8.8, 42.53], [4.45, 7.95, 42.53], [3.11, 8.77, 40.55], [0.65, 8.08, 40.54], [6.72, 8.8, 38.56], [4.45, 7.95, 38.56], [3.11, 8.77, 36.58], [0.65, 8.08, 36.57], [6.72, 8.8, 34.59], [4.45, 7.95, 34.59], [3.11, 8.77, 32.61], [0.65, 8.08, 32.6], [6.7, 8.81, 30.64], [4.44, 7.92, 30.6], [2.96, 8.86, 28.77], [0.6, 7.98, 28.68], [6.64, 8.99, 26.91], [4.33, 8.14, 26.74]], "largest_force_eV_per_A": 0.053}, "run_times": ["structure search with the learned potential PET-MAD and D3 (200 atoms): 496 s on 16 vCPUs (AMD EPYC).", "r²SCAN+rVV10 potentials and edges of a bulk crystal in our DFT code, 2 runs (4 to 16 atoms): 5 to 7 s each on 16 vCPUs (AMD EPYC).", "HSE06 band edges of a bulk crystal in our DFT code, 2 runs (4 to 16 atoms): 8 to 11 s each on 16 vCPUs (AMD EPYC).", "r²SCAN+rVV10 relaxation of a slab in our DFT code, 5 runs (72 to 200 atoms): 41 to 2,463 s each on 16 vCPUs (AMD EPYC, Intel Xeon).", "r²SCAN+rVV10 single point of a slab in our DFT code, 5 runs (72 to 200 atoms): 30 to 413 s each on 16 vCPUs (AMD EPYC, Intel Xeon)."]}